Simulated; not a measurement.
{"material": "amorphous Si₉₃Ta₇ oxide", "family": "silicate, aluminate and oxynitride glasses", "design": {"Al": 0, "Mg": 0, "Sr": 0, "La": 0, "Y": 0, "Sc": 0, "Ta": 7, "Ti": 0, "nitrogen": 0}, "nominal_atomic_percent": {"Si": 30.64, "Ta": 2.31, "O": 67.05}, "method": "One small cell of this glass, which a learned potential quenched from the melt. r²SCAN in the DFT code relaxed the atoms without spin, in a cell whose volume the potential had set, and HSE06 was run on the result. A gap lies between a cell's highest filled and lowest empty levels at Γ, so tail and defect states count. The formation energy is from the elements' crystals and O₂ and N₂ molecules, with no correction. The quench is many orders of magnitude faster than any real melt's, and the glass has no hydrogen or pores, so a deposited film may be denser or lighter. This composition may crystallise or unmix when it is really melted.", "check_against_measurements": "None of these values has been checked against measurements.", "atoms_in_the_cell": {"O": 53, "Si": 24, "Ta": 2}, "shows_crystalline_order": false, "formation_energy_ev_per_atom": -2.912, "r2scan_gap_ev": 5.392, "hse06_gap_ev": 6.606, "relaxation": {"converged": true, "steps": 7, "energy_change_ev": -0.093, "largest_force_left_ev_per_angstrom": 0.04}, "structure_from_the_learned_potential": {"cubic_cell_side_angstrom": 10.649, "positions_angstrom": {"O": [[4.529, 9.799, 5.286], [7.732, 2.318, 3.47], [0.617, 6.248, 0.29], [8.417, 5.574, 6.894], [9.095, 5.077, 4.519], [2.524, 5.3, 5.938], [5.92, 7.217, 0.863], [7.428, 6.66, 9.432], [9.315, 7.792, 8.018], [0.417, 3.319, 6.753], [4.993, 7.622, 8.972], [1.163, 0.76, 7.849], [0.954, 5.568, 3.756], [3.089, 9.537, 8.396], [7.516, 0.968, 10.081], [5.433, 5.139, 9.886], [9.331, 7.956, 0.065], [0.492, 8.566, 1.796], [2.737, 7.345, 10.069], [8.337, 2.876, 6.043], [5.203, 8.668, 2.986], [0.447, 9.682, 4.283], [4.294, 7.12, 4.937], [7.438, 3.542, 10.6], [2.776, 4.808, 0.504], [5.087, 3.826, 1.447], [9.784, 0.6, 6.068], [9.662, 6.363, 2.249], [5.264, 10.463, 9.852], [9.431, 2.338, 9.081], [7.649, 7.843, 2.928], [10.081, 1.269, 3.51], [4.212, 0.895, 1.292], [2.736, 7.262, 7.472], [9.127, 1.923, 1.136], [5.151, 2.479, 9.927], [3.538, 5.119, 3.025], [2.272, 7.995, 3.585], [7.555, 9.229, 9.247], [5.929, 1.505, 5.417], [1.783, 5.24, 8.727], [3.612, 1.0, 6.78], [9.984, 3.736, 2.62], [8.475, 9.933, 4.25], [3.054, 1.18, 9.471], [6.882, 9.639, 1.13], [6.601, 8.301, 5.245], [3.761, 1.293, 4.029], [2.131, 10.566, 2.491], [6.662, 4.171, 5.095], [9.105, 7.636, 5.346], [0.331, 6.362, 6.724], [2.701, 2.721, 2.162]], "Si": [[9.2, 2.331, 2.691], [3.424, 7.996, 8.721], [1.362, 9.218, 3.017], [10.118, 5.196, 3.278], [4.401, 1.103, 10.342], [2.002, 5.885, 10.222], [7.994, 8.397, 4.439], [5.814, 3.756, 10.634], [9.871, 0.05, 4.552], [2.742, 0.436, 8.059], [8.171, 4.527, 5.702], [6.806, 10.211, 10.262], [10.36, 7.302, 1.127], [1.803, 5.95, 7.243], [5.902, 6.683, 9.957], [5.112, 8.456, 4.614], [9.459, 6.848, 6.724], [7.059, 2.561, 4.95], [6.415, 8.322, 1.96], [3.168, 1.18, 2.517], [8.419, 2.245, 10.371], [4.45, 0.752, 5.395], [8.451, 7.898, 9.364], [3.504, 4.09, 1.769]], "Ta": [[10.338, 1.885, 7.404], [2.703, 6.224, 4.264]]}}, "structure_relaxed_by_dft": {"cubic_cell_side_angstrom": 10.649, "positions_angstrom": {"O": [[4.552, 9.781, 5.306], [7.786, 2.309, 3.526], [0.596, 6.23, 0.275], [8.417, 5.576, 6.908], [9.075, 5.092, 4.539], [2.51, 5.274, 5.941], [5.936, 7.276, 0.853], [7.389, 6.669, 9.403], [9.314, 7.795, 8.028], [0.395, 3.324, 6.76], [4.975, 7.657, 8.976], [1.151, 0.811, 7.853], [0.928, 5.632, 3.777], [3.047, 9.535, 8.377], [7.509, 1.015, 10.09], [5.375, 5.182, 9.927], [9.288, 7.912, 0.082], [0.468, 8.522, 1.801], [2.721, 7.323, 10.05], [8.359, 2.874, 6.097], [5.246, 8.697, 3.002], [0.477, 9.634, 4.266], [4.297, 7.113, 4.919], [7.396, 3.584, 10.607], [2.752, 4.808, 0.528], [5.047, 3.811, 1.455], [9.871, 0.644, 5.993], [9.632, 6.307, 2.228], [5.288, 10.484, 9.844], [9.399, 2.416, 9.073], [7.675, 7.874, 2.925], [10.12, 1.191, 3.404], [4.217, 0.904, 1.271], [2.747, 7.243, 7.452], [9.106, 1.998, 1.127], [5.136, 2.505, 9.914], [3.505, 5.067, 3.058], [2.307, 7.961, 3.535], [7.574, 9.251, 9.265], [5.934, 1.503, 5.417], [1.78, 5.222, 8.726], [3.6, 0.99, 6.759], [10.05, 3.709, 2.699], [8.501, 9.926, 4.274], [3.065, 1.178, 9.454], [6.9, 9.689, 1.147], [6.626, 8.274, 5.251], [3.784, 1.25, 4.002], [2.152, 10.519, 2.465], [6.673, 4.154, 5.115], [9.131, 7.637, 5.349], [0.339, 6.364, 6.737], [2.671, 2.685, 2.164]], "Si": [[9.227, 2.324, 2.695], [3.399, 7.998, 8.718], [1.377, 9.169, 2.994], [10.108, 5.198, 3.304], [4.414, 1.115, 10.321], [1.989, 5.872, 10.218], [8.016, 8.394, 4.444], [5.781, 3.784, 10.643], [9.918, 0.03, 4.51], [2.72, 0.447, 8.05], [8.167, 4.523, 5.725], [6.828, 10.247, 10.275], [10.338, 7.263, 1.126], [1.81, 5.932, 7.252], [5.877, 6.718, 9.959], [5.138, 8.444, 4.619], [9.459, 6.845, 6.733], [7.078, 2.553, 4.979], [6.445, 8.36, 1.959], [3.17, 1.146, 2.496], [8.402, 2.308, 10.357], [4.456, 0.735, 5.388], [8.432, 7.892, 9.366], [3.466, 4.062, 1.778]], "Ta": [[10.296, 1.904, 7.388], [2.703, 6.207, 4.281]]}}, "run_times": ["a learned potential's quench at 7 K/ps in LAMMPS, 4 melts to a run, 4 runs (400 to 401 atoms): 4,148 to 4,281 s each on 4 vCPUs (AMD EPYC).", "a learned potential's quench of 6 small cells in LAMMPS (79 atoms): 179 s on 4 vCPUs (AMD EPYC).", "r²SCAN relaxation, 6 runs (79 to 82 atoms): 23 to 36 s each on 16 vCPUs (AMD EPYC, Intel Xeon).", "r²SCAN single point, 6 runs (79 to 82 atoms): 5 to 17 s each on 16 vCPUs (AMD EPYC, Intel Xeon).", "HSE06 single point, 6 runs (79 to 82 atoms): 15 to 27 s each on 16 vCPUs (AMD EPYC, Intel Xeon)."]}